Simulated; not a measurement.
{"property": "nucleation of a metal on a surface: a small cluster", "metal": "Ru", "atoms": 2, "substrate": "α-cristobalite SiO₂(101) with 4.9 Si–H per nm²", "series": ["Ru clusters on α-cristobalite SiO₂(101) with 4.9 Si–H per nm², by the number of atoms", "Clusters of 2 atoms on α-cristobalite SiO₂(101) with 4.9 Si–H per nm², by the metal", "Clusters of 2 Ru atoms, by the substrate"], "slab": "The slab was cut from the bulk crystal, with two sheets of tetrahedra. Its lowest layers are held at the bulk's places, and their cut bonds are capped with H. Its top was annealed with the learned potential PET-MAD-S 1.6, and r²SCAN+rVV10 then chose among several forms. Its cell has 104 atoms.", "method": "Plane-wave PAW DFT, with a dipole correction, a 2×2 k-mesh and 0.03 eV of Gaussian smearing, from which the energies are extrapolated to none. r²SCAN+rVV10 (cutoff 570 eV) chose the structures. PBEsol (510 eV) and rev-vdW-DF2 (510 eV) relaxed those again wherever they give a value, with no wider search. All are on r²SCAN+rVV10's lattice. HSE06+D3(BJ) (510 eV) gives single points on r²SCAN+rVV10's structures. In the DFT code each final energy had a search for lower electronic states with collinear spins, which doesn't try every magnetic order. There is no spin–orbit, zero-point or thermal term, and no vibrations were calculated. The free atom is in each method's lowest state, which needn't be the real atom's.", "search": "The learned potentials PET-MAD-S v1.6.0 and PET-OMat-S v1.0.0 (with D3) and a third one relaxed 430 random, grown and altered starts, and any that split or came within 4.3 Å of its periodic image was dropped. r²SCAN+rVV10 at 450 eV on a 1×1 k-mesh shifted off Γ began to relax 8 of their low structures, and went on with 4, of which 1 had the full settings. A potential also chose some of the relaxations' steps, but every structure here ends on DFT's own forces (at most 0.06 eV/Å, or 0.08 in the other relaxed methods).", "definitions": "On the learned potentials most of this metal's clusters break bonds of this surface, so flat and heaped ones aren't compared. The energies are of the lowest structure that was met by relaxing clusters onto the surface, and include any reaction, so the binding against free atoms is only a lower bound. A positive binding is a gain.", "known_errors": "This method missed our own marks against measurements. In r²SCAN+rVV10, dimers' binding on metals had a median error of 47% (0.09 eV; always guessing the measured median gives 34%), too strong in 6 of 14, with the right sign in 10 of 11 changes over 0.1 eV. Lone atoms' binding, nearly all on metals, had a median error of 26% (0.53 eV; always guessing the measured median gives 15%), too strong in 21 of 26, with the right sign in 48 of 62 changes over 0.1 eV. Whether the flat cluster of six is the lower gave the observed wetting in 50 of 59 pairs, and wrongly said 'wets' in 9 and 'does not wet' in 0, while guessing that metals alone are wetted gets 50. No nitride, silica or passivated face was among these. A search of twice the effort from another seed, on 5 random pairs of this sort, ended over 0.1 eV lower for 3 of 10 structures and as much higher for 1 (by at most 0.6 eV, or 4% of that one's binding against free atoms).", "doubts": ["Some of these results are doubtful; see the notes after them."], "energies_eV": {"energy per atom over the bulk metal": {"r²SCAN+rVV10": 3.29, "PBEsol": 3.37, "rev-vdW-DF2": 3.36}, "binding per atom, against free atoms": {"r²SCAN+rVV10": 3.39, "PBEsol": 4.4, "rev-vdW-DF2": 3.8, "HSE06+D3(BJ)": 2.91}}, "structures_in_r²SCAN+rVV10": {"surface_cell_ang": [[12.86, 0.0], [-2.05, 12.69]], "lowest": {"shape": "a line", "distances_between_neighbours_ang": [2.24], "each_atom's_nearest_in_the_slab_ang": ["H 1.59, Si 2.30, O 2.41", "H 1.57, Si 2.31"], "heights_over_the_clean_slab's_highest_atom_but_H_ang": [1.22, 1.24], "slab_bonds_parted": {"H–Si": 2}, "largest_move_of_a_slab_atom_but_H_ang": 0.45, "bader_charge_e": -0.18, "atoms'_Hirshfeld_moments_muB": [0.9, 1.0], "moment_of_the_cell_muB": 2.0, "highest_filled_and_lowest_empty_level_on_the_mesh_from_the_vacuum_eV": [-5.15, -3.69], "binding_within_the_cluster_lifted_off_and_frozen_eV": 2.83, "binding_of_that_frozen_cluster_to_the_slab_eV": 3.94, "distance_to_its_periodic_image_ang": 11.2, "atoms_from_its_middle_ang": ["Ru 0.85 -0.73 -0.01", "Ru -0.85 0.73 0.01"], "nearest_slab_atoms_ang": ["H -0.10 1.47 1.18", "H -0.05 -1.55 1.01", "Si 0.11 -2.06 -1.74", "Si 0.05 2.34 -1.37", "O 2.38 0.13 -1.65", "H 3.62 -1.15 0.05", "H -3.52 1.54 -0.31", "O -2.78 -0.32 -1.76", "Si 1.32 0.22 -2.93", "O 0.53 -1.18 -3.09", "O 0.37 1.51 -2.77", "O -1.19 3.38 -1.68", "Si 3.81 -0.61 -1.32", "O 0.94 -3.48 -1.84", "Si -3.73 1.00 -1.68"]}}, "states_in_HSE06+D3(BJ)": {"lowest": {"moment_of_the_cell_muB": 2.0, "highest_filled_and_lowest_empty_level_on_the_mesh_from_the_vacuum_eV": [-5.93, -3.19]}, "clean slab": {"band_edges_from_the_vacuum_on_a_2x2_mesh_through_Gamma_eV": [-8.93, -0.38]}}, "lone_adatom": {"in_r²SCAN+rVV10": {"each_atom's_nearest_in_the_slab_ang": ["H 1.63, Si 2.29, O 2.61"], "heights_over_the_clean_slab's_highest_atom_but_H_ang": [1.27], "slab_bonds_parted": {"H–Si": 1}, "largest_move_of_a_slab_atom_but_H_ang": 0.35, "bader_charge_e": -0.14, "atoms'_Hirshfeld_moments_muB": [1.9], "moment_of_the_cell_muB": 2.0, "highest_filled_and_lowest_empty_level_on_the_mesh_from_the_vacuum_eV": [-5.04, -3.2]}}, "free_atom's_unpaired_electrons": {"r²SCAN+rVV10": 4.0, "PBEsol": 4.0, "rev-vdW-DF2": 4.0, "HSE06+D3(BJ)": 4.0}, "bulk_metal_cohesive_energy_eV": {"r²SCAN+rVV10": 6.67, "PBEsol": 7.77, "rev-vdW-DF2": 7.16}, "clean_slab_in_r²SCAN+rVV10": {"band_edges_from_the_vacuum_on_a_2x2_mesh_through_Gamma_eV": [-8.14, -0.75]}, "notes_on_the_results": {"doubts": ["Where a surface reacts, a wider search often finds a lower lone adatom, and this one has had none. So no binding of a lone adatom, or against one, is given.", "On the learned potentials, bonds of the slab parted under 100% of the clusters of four that were let down on it. Such structures are many, so a lower one may well have been missed, for the lone adatom too."]}, "run_times": ["relaxations with a learned potential, and not DFT, 3 runs (105 to 106 atoms): 11 to 16 s each on one shared H100.", "search for a cluster's structures on the learned potential PET-MAD-S v1.6.0, 2 runs (105 to 106 atoms): 368 to 1,786 s each on 8 vCPUs (AMD EPYC).", "search for a cluster's structures on the learned potential PET-OMat-S v1.0.0, 2 runs (105 to 106 atoms): 409 to 1,083 s each on 8 vCPUs (AMD EPYC).", "r²SCAN+rVV10 points of a first look at a cluster, in the DFT code, 11 runs (105 to 106 atoms): 174 to 693 s each on 8 vCPUs (AMD EPYC, AMD EPYC 9755, Intel Xeon).", "r²SCAN+rVV10 points of a first look at a cluster (first steps chosen on PET-MAD-S v1.6.0, corrected to them), in the DFT code, 2 runs (105 to 106 atoms): 251 to 312 s each on 8 vCPUs (AMD EPYC 9755).", "r²SCAN+rVV10 points of a first look at a cluster (first steps chosen on PET-OMat-S v1.0.0, corrected to them), in the DFT code, 3 runs (105 to 106 atoms): 232 to 773 s each on 8 vCPUs (AMD EPYC 9755, Intel Xeon).", "r²SCAN+rVV10 points that relax a cluster (first steps chosen on PET-OMat-S v1.0.0, corrected to them), in the DFT code (106 atoms): 291 s on 8 vCPUs (AMD EPYC).", "r²SCAN+rVV10 points that relax a cluster, in the DFT code, 5 runs (105 to 106 atoms): 151 to 433 s each on 8 vCPUs (AMD EPYC, AMD EPYC 9755, Intel Xeon).", "r²SCAN+rVV10 points that relax a cluster (first steps chosen on PET-MAD-S v1.6.0, corrected to them), in the DFT code, 2 runs (105 to 106 atoms): 53 to 783 s each on 8 vCPUs (Intel Xeon).", "r²SCAN+rVV10 points that relax a cluster, with the search for lower states (first steps chosen on PET-OMat-S v1.0.0, corrected to them), in the DFT code (106 atoms): 362 s on 16 vCPUs (Intel Xeon 6975P-C).", "PBEsol points that relax a cluster, with the search for lower states (first steps chosen on PET-OMat-S v1.0.0, corrected to them), in the DFT code (106 atoms): 337 s on 16 vCPUs (Intel Xeon).", "rev-vdW-DF2 points that relax a cluster, with the search for lower states (first steps chosen on PET-OMat-S v1.0.0, corrected to them), in the DFT code (106 atoms): 228 s on 16 vCPUs (AMD EPYC).", "HSE06+D3(BJ) single point of a cluster on its slab, with the search for lower states, in the DFT code, 2 runs (105 to 106 atoms): 56 to 72 s each on one H100.", "r²SCAN+rVV10 single points of a cluster lifted off its slab, with the search for lower states, in the DFT code (2 atoms): 317 s on 8 vCPUs (Intel Xeon).", "r²SCAN+rVV10 relaxation of a clean slab (104 atoms): 216 s on 16 vCPUs (Intel Xeon).", "test of whether clusters break a slab's bonds, on the learned potential PET-MAD-S v1.6.0 (108 atoms): 293 s on 4 vCPUs (AMD EPYC).", "test of whether clusters break a slab's bonds, on the learned potential PET-OMat-S v1.0.0 (108 atoms): 265 s on 4 vCPUs (AMD EPYC).", "drawing of a cluster's random starts, 5 runs (105 to 107 atoms): 2 to 4 s each on 4 vCPUs (AMD EPYC).", "r²SCAN+rVV10 points that relax a cluster, with the search for lower states, in the DFT code (105 atoms): 558 s on 16 vCPUs (AMD EPYC 9755).", "r²SCAN+rVV10 points that relax a cluster, with the search for lower states (first steps chosen on PET-MAD-S v1.6.0, corrected to them), in the DFT code (105 atoms): 385 s on 16 vCPUs (AMD EPYC 9755).", "PBEsol relaxation of a clean slab, 2 runs (104 atoms): 31 to 261 s each on 16 vCPUs (AMD EPYC, AMD EPYC 9755).", "PBEsol points that relax a cluster, with the search for lower states, in the DFT code (105 atoms): 383 s on 16 vCPUs (Intel Xeon 6975P-C).", "rev-vdW-DF2 relaxation of a clean slab, 2 runs (104 atoms): 123 to 143 s each on 16 vCPUs (AMD EPYC, AMD EPYC 9755).", "rev-vdW-DF2 points that relax a cluster, with the search for lower states, in the DFT code (105 atoms): 161 s on 16 vCPUs (AMD EPYC).", "r²SCAN+rVV10 single point of a clean slab, with the search for lower states, in the DFT code (104 atoms): 122 s on 16 vCPUs (AMD EPYC).", "r²SCAN+rVV10 states of a free atom in the DFT code (1 atoms): 60 s on 8 vCPUs (AMD EPYC).", "r²SCAN+rVV10 relaxation of a bulk metal in the DFT code (2 atoms): 21 s on 8 vCPUs (AMD EPYC).", "r²SCAN+rVV10 single point of a clean slab, for its band edges, in the DFT code (104 atoms): 17 s on 32 vCPUs (Intel Xeon).", "PBEsol single point of a clean slab, with the search for lower states, in the DFT code (104 atoms): 140 s on 16 vCPUs (AMD EPYC 9755).", "PBEsol states of a free atom in the DFT code (1 atoms): 14 s on 8 vCPUs (AMD EPYC).", "PBEsol relaxation of a bulk metal in the DFT code (2 atoms): 10 s on 8 vCPUs (AMD EPYC).", "rev-vdW-DF2 single point of a clean slab, with the search for lower states, in the DFT code (104 atoms): 222 s on 16 vCPUs (Intel Xeon).", "rev-vdW-DF2 states of a free atom in the DFT code (1 atoms): 30 s on 8 vCPUs (AMD EPYC).", "rev-vdW-DF2 relaxation of a bulk metal in the DFT code (2 atoms): 11 s on 8 vCPUs (AMD EPYC).", "HSE06+D3(BJ) single point of a clean slab, with the search for lower states, in the DFT code (104 atoms): 1,295 s on 32 vCPUs (AMD EPYC 9755).", "HSE06+D3(BJ) states of a free atom in the DFT code (1 atoms): 48 s on 8 vCPUs (AMD EPYC).", "HSE06+D3(BJ) single point of a clean slab, for its band edges, in the DFT code (104 atoms): 117 s on 32 vCPUs (AMD EPYC 9755)."]}